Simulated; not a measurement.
{"formula": "EuGaAl3", "space_group": "I4mm", "property": "Bader charges", "method": {"name": "r²SCAN, with Bader's analysis of the density", "program": "our DFT code", "known_error": "In our tests on over 100 crystals, our DFT code's and VASP's mean charges of an element differed by 0.01 e in the median, and by about 0.3 e at most, in perchlorates, where our DFT code's match a calculation with all the electrons."}, "notes": ["Sites are numbered by element in the order of the structure's list, and are given only where an element's atoms differ by 0.05 e or more.", "A Bader charge is not an oxidation state: in a salt it's usually smaller, and in an alloy it also counts how the atoms share the space.", "Our own script averages the atoms' charges, and gives any maximum of the density on a bond between two like atoms of a non-metal or metalloid to those atoms.", "Electrons between the atoms, as in an electride, count as an atom's unless the density has a maximum there.", "The remaining notes are on the crystal's structure and ground state.", "r²SCAN puts Eu's filled 4f levels too high, which narrows the gap of a compound of divalent Eu or closes it, and its volume can be 5% too small.", "r²SCAN can choose the wrong magnetic order in a metal."], "structure": {"cell": {"a": 4.304, "c": 11.018}, "sites": [["Eu", "2a", 0, 0, 0], ["Ga", "2a", 0, 0, 0.3884], ["Al", "2a", 0, 0, 0.6151], ["Al", "4b", 0, 0.5, 0.2539]], "relaxed_in": "r²SCAN", "starting_structure": "a guess, made by putting other elements into another crystal's structure, and relaxing or resizing it with learned potentials"}, "values": {"mean_charges_e": {"Eu": 1.24, "Ga": -2.1, "Al": 0.29}, "charges_of_unlike_sites_e": {"Al1": -0.17, "Al2": 0.51}, "mean_basin_volumes_Å3": {"Eu": 20.7, "Ga": 29.6, "Al": 17.2}}, "ground_state": {"method": "r²SCAN", "program": "our DFT code", "energy_above_hull_meV_per_atom": 0, "magnetic_order": "ferromagnetic"}, "run_times": {"this_property": ["Our DFT code, r²SCAN single point with Bader charges (5 atoms, 1,024 k-points, spin-polarised): 98 s on 4 vCPUs (Intel Xeon)."]}}